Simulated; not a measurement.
{"series": "Thermal ALD from Rh(acac)3 and B2H6", "what_changes": "the film or its face", "about": "These values are gathered from the members' own records, and the series may have further members that aren't given here. A pair of members is compared in the methods that have both. The methods disagree on it if two put it in opposite orders, each by more than any stated margin, and it's otherwise too close to tell if one is within that margin. Signs are counted likewise. A percentage is null where the mean size is within the margin. Agreement between methods doesn't show that they're right.", "quantities": [{"quantity": "the lowest temperature at which one dose of the precursor by itself leaves a C atom a nm² in broken ligands, in K", "methods_and_checks": ["Our own mean-field simulations of thermal ALD on one face of the film, every 25 °C from 50 to 650 °C, with rate constants from plane-wave DFT: rev-vdW-DF2's structures and vibrations, and each functional's single points. Doses are 10 Pa of the precursor for 2 s and 100 Pa of each co-reactant for 10 s. optB88-vdW is close kin to rev-vdW-DF2, and RPBE has no dispersion, which can give a molecule a false barrier to landing. The model has only the film's own surface and buries free carbon only where a quantity says so, so it can miss the decomposition that ends a real window. It assumes that by-products never return, so that an uphill cycle can run, that a dose of Si or B limits itself, and that just one layer of a compound film can react in a cycle, and mixes freely. It also assumes that H and a co-reactant's own species don't crowd the precursor's, though in DFT's layers they do. Many windows rest on that, so a note gives rev-vdW-DF2's value with shared crowding where it differs. Each cycle has its own list of steps, whose choice can change a carbon-bearing precursor's growth hundreds of times, and decide whether there is any. A full layer can jam, since a step's products need their whole size in it, which can give a false lack of growth. Growth can be very sensitive to those sizes: making one residue 7% smaller cut one cycle's a hundredfold, and giving fragments that differ only in H their own sizes, in place of one, moved some onsets by over 200 K, in several functionals alike. Growth counts as the film's where it's near its composition, the precursor doesn't go on depositing with its residues, and no one foreign solid stays favoured, with over one atom a nm² of its foreign elements on the face, through all the doses (in unlimited growth, the precursor's) of the last cycle, or of most of the last ones where they swing. One usually is after some dose, so a real film may be impure. Growth doesn't count as self-limited where a longer dose of the precursor, or of a co-reactant with Al or Zn, was found to raise the deposit steeply, to several layers. All four functionals put every checked deposition from a halide, a carbonyl or RuO4 too far uphill, by about half of its enthalpy's mean size, so a lack of growth, or etching, may be false even where they agree. This model missed our pass mark against published processes (70% of each outcome right, and temperatures within 50 K, better than guessing their median and 75% in order). So did an earlier version, whose cases guided its changes. It ran at its own doses, on flat faces, and is fitted to no case, but wasn't built blind to any. Growth counted, self-limited or not, at any temperature that the paper tried, unless one foreign solid stayed favoured. The figures are rev-vdW-DF2's. Its new cases are too few for a pass. Of 6 processes that grew the metal, it grew it in 3, but all of those are just old cases with one more dose. In 6 that grew an oxide or a nitride, it grew no metal, but nothing else either. For 7 precursors, its temperatures of decomposition were a mean 219 K from the published ones (42% of the absolute temperature; +162 K with its sign), or 120 K (23%; +40 K) if their carbon can become graphite, against 85 K for guessing their median. Many of the published ones are only upper bounds, and one is disputed. On the old cases, which are no test of the changes, it grew the metal in 19 of the 24 that did (RPBE in 4, and rev-vdW-DF2 in 2 if every adsorbate crowds every other), and wrongly in 3 of the 11 that didn't. It was off by 78 K (16%; +58 K) in 18 lowest reported temperatures of growth, against 47 K for guessing, and by 267 K (50%; +255 K) in 8 of decomposition, or 126 K (24%; +37 K) with graphite, against 86 K. Temperatures outside 50 to 650 °C count as those ends, and without graphite 9 of the 15 precursors didn't decompose below 650 °C. Most of the processes that grew the metal burn the ligands of Ru, Rh or Ir, and none confirms the model's growth from a chloride, or of a silicide or an aluminide. The model also missed our pass mark on published processes for Co, Cu, Ni, Pt, W and four nitrides, with no silicide or aluminide among them. They were listed beforehand, but the model was then changed after runs on closely related cycles, and a few weren't calculated. In rev-vdW-DF2 it grew the metal in 13 of 15 that did (7 if every adsorbate crowds every other, and 4 in RPBE), though two of those were only a Cu precursor's own decomposition. The count stayed at 13 until more of nitrogen's steps were added, which made it 14, but that came after these results had been seen, so the gain is no test. It grew the metal in just 2 of 12 more that had been set aside as poorer tests. It grew a conducting nitride in 2 of 10 that did, and only from 450 °C. Of 28 that gave an oxide, another nitride or nothing, it wrongly grew the conductor in 11 (4 with that crowding), and nothing in 14. With O₂ or O₃ as the only co-reactant, all 12 processes of Co, Cu, Ni and W really gave oxides, but it gave the metal in 7. It was off by a mean 122 K (23% of the absolute temperature; +89 K with its sign) in 11 lowest reported temperatures of growth, most of all on the nitrides, against 79 K for guessing their median. In 11 temperatures of decomposition, many only bounds and none on Cu or Ni, it was off by 264 K (51%; +264 K), or 135 K (26%; +84 K) with graphite, against 66 K. Those figures count as 650 °C the 2 that didn't grow below that, and the 7 that didn't decompose (1 with graphite)."], "members": [{"member": "Rh(100)", "note": "None up to 923 K in RPBE. Perhaps lower in rev-vdW-DF2, r²SCAN+rVV10 and optB88-vdW. The precursor's carbon has no sink in the model's main runs, so any that stays shuts the face, and limits the growth by assumption. A lack of deposition by the precursor alone, or a window's upper end, is therefore no sign that it's stable. In the other limit, if its carbon can also become graphite with no barrier, which may be too easy, the precursor alone first goes on depositing at 225 °C in rev-vdW-DF2. Only bare C atoms and chains become graphite, so any other fragments can jam the face, and delay that by over 100 K.", "rev-vdW-DF2": 323.0, "r²SCAN+rVV10": 323.0, "optB88-vdW": 323.0}, {"member": "Rh(111)", "note": "None up to 923 K in RPBE. Perhaps lower in rev-vdW-DF2, r²SCAN+rVV10 and optB88-vdW. The precursor's carbon has no sink in the model's main runs, so any that stays shuts the face, and limits the growth by assumption. A lack of deposition by the precursor alone, or a window's upper end, is therefore no sign that it's stable. In the other limit, if its carbon can also become graphite with no barrier, which may be too easy, the precursor alone first goes on depositing at 225 °C in rev-vdW-DF2. Only bare C atoms and chains become graphite, so any other fragments can jam the face, and delay that by over 100 K.", "rev-vdW-DF2": 323.0, "r²SCAN+rVV10": 323.0, "optB88-vdW": 323.0}, {"member": "Rh(211)", "note": "None up to 923 K in RPBE. Perhaps lower in rev-vdW-DF2, r²SCAN+rVV10 and optB88-vdW. In the model all sites are alike, and each fragment and top has the best place that was found, so on this face every site can act as the step's edge, and the terraces have no paths of their own. The precursor's carbon has no sink in the model's main runs, so any that stays shuts the face, and limits the growth by assumption. A lack of deposition by the precursor alone, or a window's upper end, is therefore no sign that it's stable. In the other limit, if its carbon can also become graphite with no barrier, which may be too easy, the precursor alone first goes on depositing at 200 °C in rev-vdW-DF2. Only bare C atoms and chains become graphite, so any other fragments can jam the face, and delay that by over 100 K. Near or below the simulated amounts of C*, DFT's layers rebuild the face or react, so their saturation is unsure, and a real face may go on reacting.", "rev-vdW-DF2": 323.0, "r²SCAN+rVV10": 323.0, "optB88-vdW": 323.0}], "agreement": {"margin": 25.0, "all methods": {"on_each_member's_sign": {"agree": 3, "disagree": 0}, "on_each_pair's_order": {"agree": 0, "disagree": 0, "too_close_to_tell": 3}}, "r²SCAN+rVV10 against rev-vdW-DF2": {"on_each_member's_sign": {"agree": 3, "disagree": 0}, "on_each_pair's_order": {"agree": 0, "disagree": 0, "too_close_to_tell": 3}, "mean_difference": 0.0, "mean_absolute_difference_as_percent_of_the_mean_size": 0.0, "mean_absolute_difference_in_changes_between_members_as_percent_of_their_mean_size": null}, "optB88-vdW against rev-vdW-DF2": {"on_each_member's_sign": {"agree": 3, "disagree": 0}, "on_each_pair's_order": {"agree": 0, "disagree": 0, "too_close_to_tell": 3}, "mean_difference": 0.0, "mean_absolute_difference_as_percent_of_the_mean_size": 0.0, "mean_absolute_difference_in_changes_between_members_as_percent_of_their_mean_size": null}}}, {"quantity": "the lowest temperature at which the precursor by itself goes on depositing if its carbon can also become graphite with no barrier, in K", "methods_and_checks": ["Our own mean-field simulations of thermal ALD on one face of the film, every 25 °C from 50 to 650 °C, with rate constants from plane-wave DFT: rev-vdW-DF2's structures and vibrations, and each functional's single points. Doses are 10 Pa of the precursor for 2 s and 100 Pa of each co-reactant for 10 s. optB88-vdW is close kin to rev-vdW-DF2, and RPBE has no dispersion, which can give a molecule a false barrier to landing. The model has only the film's own surface and buries free carbon only where a quantity says so, so it can miss the decomposition that ends a real window. It assumes that by-products never return, so that an uphill cycle can run, that a dose of Si or B limits itself, and that just one layer of a compound film can react in a cycle, and mixes freely. It also assumes that H and a co-reactant's own species don't crowd the precursor's, though in DFT's layers they do. Many windows rest on that, so a note gives rev-vdW-DF2's value with shared crowding where it differs. Each cycle has its own list of steps, whose choice can change a carbon-bearing precursor's growth hundreds of times, and decide whether there is any. A full layer can jam, since a step's products need their whole size in it, which can give a false lack of growth. Growth can be very sensitive to those sizes: making one residue 7% smaller cut one cycle's a hundredfold, and giving fragments that differ only in H their own sizes, in place of one, moved some onsets by over 200 K, in several functionals alike. Growth counts as the film's where it's near its composition, the precursor doesn't go on depositing with its residues, and no one foreign solid stays favoured, with over one atom a nm² of its foreign elements on the face, through all the doses (in unlimited growth, the precursor's) of the last cycle, or of most of the last ones where they swing. One usually is after some dose, so a real film may be impure. Growth doesn't count as self-limited where a longer dose of the precursor, or of a co-reactant with Al or Zn, was found to raise the deposit steeply, to several layers. All four functionals put every checked deposition from a halide, a carbonyl or RuO4 too far uphill, by about half of its enthalpy's mean size, so a lack of growth, or etching, may be false even where they agree. This model missed our pass mark against published processes (70% of each outcome right, and temperatures within 50 K, better than guessing their median and 75% in order). So did an earlier version, whose cases guided its changes. It ran at its own doses, on flat faces, and is fitted to no case, but wasn't built blind to any. Growth counted, self-limited or not, at any temperature that the paper tried, unless one foreign solid stayed favoured. The figures are rev-vdW-DF2's. Its new cases are too few for a pass. Of 6 processes that grew the metal, it grew it in 3, but all of those are just old cases with one more dose. In 6 that grew an oxide or a nitride, it grew no metal, but nothing else either. For 7 precursors, its temperatures of decomposition were a mean 219 K from the published ones (42% of the absolute temperature; +162 K with its sign), or 120 K (23%; +40 K) if their carbon can become graphite, against 85 K for guessing their median. Many of the published ones are only upper bounds, and one is disputed. On the old cases, which are no test of the changes, it grew the metal in 19 of the 24 that did (RPBE in 4, and rev-vdW-DF2 in 2 if every adsorbate crowds every other), and wrongly in 3 of the 11 that didn't. It was off by 78 K (16%; +58 K) in 18 lowest reported temperatures of growth, against 47 K for guessing, and by 267 K (50%; +255 K) in 8 of decomposition, or 126 K (24%; +37 K) with graphite, against 86 K. Temperatures outside 50 to 650 °C count as those ends, and without graphite 9 of the 15 precursors didn't decompose below 650 °C. Most of the processes that grew the metal burn the ligands of Ru, Rh or Ir, and none confirms the model's growth from a chloride, or of a silicide or an aluminide. The model also missed our pass mark on published processes for Co, Cu, Ni, Pt, W and four nitrides, with no silicide or aluminide among them. They were listed beforehand, but the model was then changed after runs on closely related cycles, and a few weren't calculated. In rev-vdW-DF2 it grew the metal in 13 of 15 that did (7 if every adsorbate crowds every other, and 4 in RPBE), though two of those were only a Cu precursor's own decomposition. The count stayed at 13 until more of nitrogen's steps were added, which made it 14, but that came after these results had been seen, so the gain is no test. It grew the metal in just 2 of 12 more that had been set aside as poorer tests. It grew a conducting nitride in 2 of 10 that did, and only from 450 °C. Of 28 that gave an oxide, another nitride or nothing, it wrongly grew the conductor in 11 (4 with that crowding), and nothing in 14. With O₂ or O₃ as the only co-reactant, all 12 processes of Co, Cu, Ni and W really gave oxides, but it gave the metal in 7. It was off by a mean 122 K (23% of the absolute temperature; +89 K with its sign) in 11 lowest reported temperatures of growth, most of all on the nitrides, against 79 K for guessing their median. In 11 temperatures of decomposition, many only bounds and none on Cu or Ni, it was off by 264 K (51%; +264 K), or 135 K (26%; +84 K) with graphite, against 66 K. Those figures count as 650 °C the 2 that didn't grow below that, and the 7 that didn't decompose (1 with graphite)."], "members": [{"member": "Rh(100)", "note": "No temperature can be given in RPBE. The precursor's carbon has no sink in the model's main runs, so any that stays shuts the face, and limits the growth by assumption. A lack of deposition by the precursor alone, or a window's upper end, is therefore no sign that it's stable. In the other limit, if its carbon can also become graphite with no barrier, which may be too easy, the precursor alone first goes on depositing at 225 °C in rev-vdW-DF2. Only bare C atoms and chains become graphite, so any other fragments can jam the face, and delay that by over 100 K.", "rev-vdW-DF2": 498.0, "r²SCAN+rVV10": 523.0, "optB88-vdW": 473.0}, {"member": "Rh(111)", "note": "No temperature can be given in RPBE. The precursor's carbon has no sink in the model's main runs, so any that stays shuts the face, and limits the growth by assumption. A lack of deposition by the precursor alone, or a window's upper end, is therefore no sign that it's stable. In the other limit, if its carbon can also become graphite with no barrier, which may be too easy, the precursor alone first goes on depositing at 225 °C in rev-vdW-DF2. Only bare C atoms and chains become graphite, so any other fragments can jam the face, and delay that by over 100 K.", "rev-vdW-DF2": 498.0, "r²SCAN+rVV10": 498.0, "optB88-vdW": 473.0}, {"member": "Rh(211)", "note": "No temperature can be given in RPBE. In the model all sites are alike, and each fragment and top has the best place that was found, so on this face every site can act as the step's edge, and the terraces have no paths of their own. The precursor's carbon has no sink in the model's main runs, so any that stays shuts the face, and limits the growth by assumption. A lack of deposition by the precursor alone, or a window's upper end, is therefore no sign that it's stable. In the other limit, if its carbon can also become graphite with no barrier, which may be too easy, the precursor alone first goes on depositing at 200 °C in rev-vdW-DF2. Only bare C atoms and chains become graphite, so any other fragments can jam the face, and delay that by over 100 K. Near or below the simulated amounts of C*, DFT's layers rebuild the face or react, so their saturation is unsure, and a real face may go on reacting.", "rev-vdW-DF2": 473.0, "r²SCAN+rVV10": 523.0, "optB88-vdW": 473.0}], "agreement": {"margin": 25.0, "all methods": {"on_each_member's_sign": {"agree": 3, "disagree": 0}, "on_each_pair's_order": {"agree": 0, "disagree": 0, "too_close_to_tell": 3}}, "r²SCAN+rVV10 against rev-vdW-DF2": {"on_each_member's_sign": {"agree": 3, "disagree": 0}, "on_each_pair's_order": {"agree": 0, "disagree": 0, "too_close_to_tell": 3}, "mean_difference": 25.0, "mean_absolute_difference_as_percent_of_the_mean_size": 5.1, "mean_absolute_difference_in_changes_between_members_as_percent_of_their_mean_size": null}, "optB88-vdW against rev-vdW-DF2": {"on_each_member's_sign": {"agree": 3, "disagree": 0}, "on_each_pair's_order": {"agree": 0, "disagree": 0, "too_close_to_tell": 3}, "mean_difference": -16.7, "mean_absolute_difference_as_percent_of_the_mean_size": 3.4, "mean_absolute_difference_in_changes_between_members_as_percent_of_their_mean_size": null}}}, {"quantity": "the width of the film's window of self-limited growth up to 400 °C, in K (25 for each temperature in it)", "methods_and_checks": ["Our own mean-field simulations of thermal ALD on one face of the film, every 25 °C from 50 to 650 °C, with rate constants from plane-wave DFT: rev-vdW-DF2's structures and vibrations, and each functional's single points. Doses are 10 Pa of the precursor for 2 s and 100 Pa of each co-reactant for 10 s. optB88-vdW is close kin to rev-vdW-DF2, and RPBE has no dispersion, which can give a molecule a false barrier to landing. The model has only the film's own surface and buries free carbon only where a quantity says so, so it can miss the decomposition that ends a real window. It assumes that by-products never return, so that an uphill cycle can run, that a dose of Si or B limits itself, and that just one layer of a compound film can react in a cycle, and mixes freely. It also assumes that H and a co-reactant's own species don't crowd the precursor's, though in DFT's layers they do. Many windows rest on that, so a note gives rev-vdW-DF2's value with shared crowding where it differs. Each cycle has its own list of steps, whose choice can change a carbon-bearing precursor's growth hundreds of times, and decide whether there is any. A full layer can jam, since a step's products need their whole size in it, which can give a false lack of growth. Growth can be very sensitive to those sizes: making one residue 7% smaller cut one cycle's a hundredfold, and giving fragments that differ only in H their own sizes, in place of one, moved some onsets by over 200 K, in several functionals alike. Growth counts as the film's where it's near its composition, the precursor doesn't go on depositing with its residues, and no one foreign solid stays favoured, with over one atom a nm² of its foreign elements on the face, through all the doses (in unlimited growth, the precursor's) of the last cycle, or of most of the last ones where they swing. One usually is after some dose, so a real film may be impure. Growth doesn't count as self-limited where a longer dose of the precursor, or of a co-reactant with Al or Zn, was found to raise the deposit steeply, to several layers. All four functionals put every checked deposition from a halide, a carbonyl or RuO4 too far uphill, by about half of its enthalpy's mean size, so a lack of growth, or etching, may be false even where they agree. This model missed our pass mark against published processes (70% of each outcome right, and temperatures within 50 K, better than guessing their median and 75% in order). So did an earlier version, whose cases guided its changes. It ran at its own doses, on flat faces, and is fitted to no case, but wasn't built blind to any. Growth counted, self-limited or not, at any temperature that the paper tried, unless one foreign solid stayed favoured. The figures are rev-vdW-DF2's. Its new cases are too few for a pass. Of 6 processes that grew the metal, it grew it in 3, but all of those are just old cases with one more dose. In 6 that grew an oxide or a nitride, it grew no metal, but nothing else either. For 7 precursors, its temperatures of decomposition were a mean 219 K from the published ones (42% of the absolute temperature; +162 K with its sign), or 120 K (23%; +40 K) if their carbon can become graphite, against 85 K for guessing their median. Many of the published ones are only upper bounds, and one is disputed. On the old cases, which are no test of the changes, it grew the metal in 19 of the 24 that did (RPBE in 4, and rev-vdW-DF2 in 2 if every adsorbate crowds every other), and wrongly in 3 of the 11 that didn't. It was off by 78 K (16%; +58 K) in 18 lowest reported temperatures of growth, against 47 K for guessing, and by 267 K (50%; +255 K) in 8 of decomposition, or 126 K (24%; +37 K) with graphite, against 86 K. Temperatures outside 50 to 650 °C count as those ends, and without graphite 9 of the 15 precursors didn't decompose below 650 °C. Most of the processes that grew the metal burn the ligands of Ru, Rh or Ir, and none confirms the model's growth from a chloride, or of a silicide or an aluminide. The model also missed our pass mark on published processes for Co, Cu, Ni, Pt, W and four nitrides, with no silicide or aluminide among them. They were listed beforehand, but the model was then changed after runs on closely related cycles, and a few weren't calculated. In rev-vdW-DF2 it grew the metal in 13 of 15 that did (7 if every adsorbate crowds every other, and 4 in RPBE), though two of those were only a Cu precursor's own decomposition. The count stayed at 13 until more of nitrogen's steps were added, which made it 14, but that came after these results had been seen, so the gain is no test. It grew the metal in just 2 of 12 more that had been set aside as poorer tests. It grew a conducting nitride in 2 of 10 that did, and only from 450 °C. Of 28 that gave an oxide, another nitride or nothing, it wrongly grew the conductor in 11 (4 with that crowding), and nothing in 14. With O₂ or O₃ as the only co-reactant, all 12 processes of Co, Cu, Ni and W really gave oxides, but it gave the metal in 7. It was off by a mean 122 K (23% of the absolute temperature; +89 K with its sign) in 11 lowest reported temperatures of growth, most of all on the nitrides, against 79 K for guessing their median. In 11 temperatures of decomposition, many only bounds and none on Cu or Ni, it was off by 264 K (51%; +264 K), or 135 K (26%; +84 K) with graphite, against 66 K. Those figures count as 650 °C the 2 that didn't grow below that, and the 7 that didn't decompose (1 with graphite)."], "members": [{"member": "Rh(100)", "note": "The precursor's carbon has no sink in the model's main runs, so any that stays shuts the face, and limits the growth by assumption. A lack of deposition by the precursor alone, or a window's upper end, is therefore no sign that it's stable. In the other limit, if its carbon can also become graphite with no barrier, which may be too easy, the precursor alone first goes on depositing at 225 °C in rev-vdW-DF2. Only bare C atoms and chains become graphite, so any other fragments can jam the face, and delay that by over 100 K. Near or below the simulated amounts of B*, DFT's layers rebuild the face or react, so their saturation is unsure, and a real face may go on reacting.", "rev-vdW-DF2": 0.0, "r²SCAN+rVV10": 0.0, "optB88-vdW": 0.0, "RPBE": 0.0}, {"member": "Rh(111)", "note": "The precursor's carbon has no sink in the model's main runs, so any that stays shuts the face, and limits the growth by assumption. A lack of deposition by the precursor alone, or a window's upper end, is therefore no sign that it's stable. In the other limit, if its carbon can also become graphite with no barrier, which may be too easy, the precursor alone first goes on depositing at 225 °C in rev-vdW-DF2. Only bare C atoms and chains become graphite, so any other fragments can jam the face, and delay that by over 100 K. Near or below the simulated amounts of B*, DFT's layers rebuild the face or react, so their saturation is unsure, and a real face may go on reacting.", "rev-vdW-DF2": 0.0, "r²SCAN+rVV10": 0.0, "optB88-vdW": 0.0, "RPBE": 0.0}, {"member": "Rh(211)", "note": "In the model all sites are alike, and each fragment and top has the best place that was found, so on this face every site can act as the step's edge, and the terraces have no paths of their own. The precursor's carbon has no sink in the model's main runs, so any that stays shuts the face, and limits the growth by assumption. A lack of deposition by the precursor alone, or a window's upper end, is therefore no sign that it's stable. In the other limit, if its carbon can also become graphite with no barrier, which may be too easy, the precursor alone first goes on depositing at 200 °C in rev-vdW-DF2. Only bare C atoms and chains become graphite, so any other fragments can jam the face, and delay that by over 100 K. Near or below the simulated amounts of B* and C*, DFT's layers rebuild the face or react, so their saturation is unsure, and a real face may go on reacting.", "rev-vdW-DF2": 0.0, "r²SCAN+rVV10": 0.0, "optB88-vdW": 0.0, "RPBE": 0.0}], "agreement": {"margin": 25.0, "all methods but RPBE": {"on_each_member's_sign": {"agree": 0, "disagree": 0, "too_close_to_tell": 3}, "on_each_pair's_order": {"agree": 0, "disagree": 0, "too_close_to_tell": 3}}, "all methods": {"on_each_member's_sign": {"agree": 0, "disagree": 0, "too_close_to_tell": 3}, "on_each_pair's_order": {"agree": 0, "disagree": 0, "too_close_to_tell": 3}}, "r²SCAN+rVV10 against rev-vdW-DF2": {"on_each_member's_sign": {"agree": 0, "disagree": 0, "too_close_to_tell": 3}, "on_each_pair's_order": {"agree": 0, "disagree": 0, "too_close_to_tell": 3}, "mean_difference": 0.0, "mean_absolute_difference_as_percent_of_the_mean_size": null, "mean_absolute_difference_in_changes_between_members_as_percent_of_their_mean_size": null}, "optB88-vdW against rev-vdW-DF2": {"on_each_member's_sign": {"agree": 0, "disagree": 0, "too_close_to_tell": 3}, "on_each_pair's_order": {"agree": 0, "disagree": 0, "too_close_to_tell": 3}, "mean_difference": 0.0, "mean_absolute_difference_as_percent_of_the_mean_size": null, "mean_absolute_difference_in_changes_between_members_as_percent_of_their_mean_size": null}, "RPBE against rev-vdW-DF2": {"on_each_member's_sign": {"agree": 0, "disagree": 0, "too_close_to_tell": 3}, "on_each_pair's_order": {"agree": 0, "disagree": 0, "too_close_to_tell": 3}, "mean_difference": 0.0, "mean_absolute_difference_as_percent_of_the_mean_size": null, "mean_absolute_difference_in_changes_between_members_as_percent_of_their_mean_size": null}}}]}